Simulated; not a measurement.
{"material": "P3₁21 GaPO₄(10-12) on P2₁/c La₂SiO₅(010)", "family": "junctions of semiconductors and insulators", "design": {"substrate": "La2SiO5", "film": "GaPO4", "fit": 1}, "method": "One abrupt interface between two stoichiometric slabs in vacuum, at 0 K, with the film strained to the substrate. Indices are on the axes of each space group's standard setting. Each crystal was relaxed beforehand in r²SCAN+rVV10 in VASP. The learned potential PET-MAD ranked its faces and endings, and with D3 chose the arrangement, and but for magnetic metals and some other magnets set the film's thinning and inner displacements and each slab's far face, which DFT holds as they are. r²SCAN+rVV10 in our DFT code (PAW, 480 eV, dipole correction) relaxed up to 6 Å on each side of the interface, and the same atoms of each slab alone, for up to three pairs of endings. The values are those of the pair with the highest work of separation less the cost of its two cuts, which is the potential's less what the bare slabs gain in DFT. Band edges are those of the unstrained bulk crystals in HSE06, plus any spin–orbit shift from r²SCAN in VASP, lined up by the atoms' potentials in each slab's middle, and followed to the interface along any field there.", "check_against_measurements": {"summary": "The valence offsets were compared with published measurements on 103 pairs, whatever face was measured, and the conduction offsets on 40, many of them derived from measured gaps. They were 0.91 and 0.93 eV off (root mean square). Half of the valence offsets were within 0.38 eV, but 19 missed by over 1 eV, and the worst by 3.9 eV. Sorted afterwards, those with a face that is said to be made neutral by a partly filled plane, or with a warning of a field, did no better than predicting no change, and those with a gap of over 6 eV were about 1.2 eV off. The work and the dipole are unchecked. About a fifth of the library was added after this comparison: most of its magnets, ordered alloys and semimetals, every crystal of over 24 atoms, and those with Pr, Nd or a noble gas.", "properties": {"valence offset": {"bar": "missed, with a mean error in a change of 0.92 eV, against a bar of 0.35 and 1.76 for predicting no change", "least_change_taken_as_resolved": "0.95 eV"}, "conduction offset": {"bar": "missed, with a mean error in a change of 0.70 eV, against a bar of 0.35 and 1.42 for predicting no change", "least_change_taken_as_resolved": "0.95 eV"}}}, "warnings": ["Only those faces of La₂SiO₅ that have small cells were tried, so it may have one of lower energy.", "Nothing tests how far the two crystals would react in time, or whether this interface could be grown. Other faces, endings or oxygen contents can give very different values."], "caution": "Some of these results are doubtful; see the notes after them.", "substrate": {"formula": "La2SiO5", "space_group": "P2_1/c", "lattice_lengths_A": [9.279, 7.502, 7.012], "face": "(010)", "cells_in_the_ending": 1, "outer_planes_before_relaxing": "O, La₂O₂ at 0.8 Å, SiO at 1.3 Å, O at 1.6 Å", "on_the_relaxed_bare_face": "each element's outermost atom lies at a depth of 0.0 Å for O, 0.9 Å for La and 1.2 Å for Si", "hse06_gap_eV": 6.24, "r2scan_rvv10_gap_without_spin_orbit_coupling_eV": 5.07, "spin_orbit_coupling_included": true, "bare_ionisation_energy_eV": 6.88, "bare_electron_affinity_eV": 0.64}, "film": {"formula": "GaPO4", "space_group": "P3_121", "lattice_lengths_A": [4.842, 4.842, 11.032], "face": "(10-12)", "cells_in_the_ending": 1, "outer_planes_before_relaxing": "O, GaPO₃ at 1.3 Å, O₂ at 1.5 Å, GaP at 2.0 Å", "on_the_relaxed_bare_face": "each element's outermost atom lies at a depth of 0.0 Å for O, 1.4 Å for P and 1.9 Å for Ga", "note": "The lattice lengths are the unstrained crystal's, and the bare levels the strained film's.", "hse06_gap_eV": 6.71, "r2scan_rvv10_gap_without_spin_orbit_coupling_eV": 5.38, "spin_orbit_coupling_included": true, "bare_ionisation_energy_eV": 10.72, "bare_electron_affinity_eV": 4.0}, "fit": "2 cells of GaPO₄(10-12) on 2 of La₂SiO₅(010), with [1-210] along [100], in 123.3 Å² and 376 atoms; the film is strained by −3.5% and −4.7% in the plane and +3.1% along its normal", "values": {"valence_offset_eV": -2.2, "conduction_offset_eV": -1.73, "work_of_separation_J_per_m2": 1.51, "shortest_distance_across_A": 1.79, "interface_dipole_eV": 1.64, "alignment": "staggered (type II), with the lower conduction edge in GaPO₄ and the higher valence edge in La₂SiO₅"}, "standard_errors": {}, "definitions": {"valence_offset_eV": "The film's valence edge less the substrate's.", "conduction_offset_eV": "The film's conduction edge less the substrate's.", "work_of_separation_J_per_m2": "The energy to part the interface into two relaxed slabs, with the film still strained.", "shortest_distance_across_A": "The shortest distance between an atom of the substrate and one of the film.", "interface_dipole_eV": "How far joining raises the film's levels against the substrate's, from where a common vacuum level puts them."}, "search": ["the learned potential PET-MAD, with D3's dispersion, relaxed 32 placings, and has a work of separation of 1.66 J/m² for this one", "La₂SiO₅ ends, before relaxing and in one cell of its face, in O, La₂O₂ at 0.8 Å, SiO at 1.3 Å, O at 1.6 Å", "GaPO₄ ends, before relaxing and in one cell of its face, in O, GaPO₃ at 1.3 Å, O₂ at 1.5 Å, GaP at 2.0 Å", "GaPO₄ is chiral, and the search may have laid it in either hand"], "other_endings": [], "bonding": "shortest distance across 1.79 Å (Ga–O, the film's atom first); contacts within 1.17 times their covalent radii and 0.7 Å of both atoms' shortest: Ga–O 3.2 per nm² at 1.79–1.87 Å, O–Si 0.8 per nm² at 1.94 Å, O–La 9.7 per nm² at 2.56–2.98 Å, P–La 1.6 per nm² at 3.28–3.43 Å", "structure": {"cell_A": [[-2.962, 8.794, 0.0], [-14.023, 0.0, 0.0], [0.0, 0.0, 53.76]], "symbols": "O La O O La Si O O O O Si La O O La O O La O O La Si O O O O Si La O O La O O La O O La Si O O O O Si La O O La O O La O O La Si O O O O Si La O O La O O La O O La Si O O O O Si La O O La O O La O O La Si O O O O Si La O O La O O La O O La Si O O O O Si La O O La O O La O O La Si O O O O Si La O O La O O La O O La Si O O O O Si La O O La O O La O O La Si O O O O Si La O O La O O O P Ga O O O O Ga P O O O O Ga P O O O O P Ga O O O O Ga P O O O O Ga P O O O O P Ga O O O O Ga P O O O O Ga P O O O O P Ga O O O O Ga P O O O O Ga P O O O O P Ga O O O O Ga P O O O O Ga P O O O O P Ga O O O O Ga P O O O O Ga P O O O O P Ga O O O O Ga P O O O O Ga P O O O O P Ga O O O O Ga P O O O O Ga P O O O O P Ga O O O O Ga P O O O O Ga P O O O O P Ga O O O O Ga P O O O O Ga P O O O O P Ga O O O O Ga P O O O O Ga P O O O O P Ga O O O O Ga P O O O O Ga P O O", "substrate_atoms": 160, "positions_from_the_learned_potential_A": [[-7.29, 3.74, 6.95], [-6.09, 5.48, 7.99], [-14.21, 1.08, 7.73], [-5.99, 7.81, 7.74], [-8.11, 8.63, 7.79], [-7.39, 2.65, 8.1], [-8.26, 6.3, 8.18], [-3.75, 5.42, 8.53], [-6.21, 3.13, 9.16], [-1.72, 2.62, 9.1], [-2.46, 6.11, 9.25], [-1.85, 0.14, 9.43], [-4.22, 0.94, 9.55], [-9.67, 7.7, 9.66], [-3.92, 3.39, 9.94], [-2.1, 5.21, 10.55], [-5.68, 5.25, 10.58], [-7.49, 3.4, 11.31], [-6.06, 7.77, 11.44], [-0.67, 1.0, 11.47], [-5.44, 0.08, 11.49], [-5.89, 6.2, 11.86], [-5.29, 2.57, 11.92], [-2.82, 3.19, 12.18], [-7.14, 5.59, 12.72], [-4.66, 6.22, 12.97], [-4.1, 2.63, 13.03], [-4.57, 8.69, 13.38], [-9.31, 7.8, 13.39], [-3.9, 1.05, 13.44], [-2.47, 5.37, 13.6], [-4.34, 3.58, 14.3], [-7.84, 3.58, 14.34], [-5.97, 5.37, 15.04], [-0.39, 1.05, 15.2], [-5.81, 7.8, 15.24], [-8.07, 8.69, 15.26], [-7.6, 2.63, 15.61], [-8.17, 6.22, 15.66], [-3.64, 5.59, 15.91], [-6.34, 3.2, 16.47], [-1.8, 2.58, 16.72], [-2.37, 6.17, 16.78], [-1.9, 0.1, 17.13], [-4.17, 0.99, 17.14], [-9.58, 7.74, 17.19], [-4.0, 3.42, 17.35], [-2.13, 5.21, 18.05], [-5.64, 5.21, 18.09], [-7.51, 3.42, 18.79], [-6.07, 7.74, 18.95], [-0.66, 0.99, 18.99], [-5.41, 0.1, 19.01], [-5.88, 6.17, 19.36], [-5.31, 2.58, 19.41], [-2.83, 3.2, 19.66], [-7.15, 5.55, 20.2], [-4.67, 6.22, 20.47], [-4.09, 2.62, 20.53], [-4.63, 8.75, 20.98], [-9.28, 7.77, 20.92], [-3.96, 1.01, 20.82], [-2.48, 5.4, 21.18], [-4.29, 3.64, 21.76], [-7.92, 3.56, 21.93], [-6.03, 5.28, 22.58], [-0.38, 0.99, 22.87], [-5.72, 7.57, 22.79], [-8.1, 8.73, 22.89], [-7.55, 2.56, 23.16], [-8.26, 6.13, 23.28], [-3.03, 5.32, 23.65], [-6.15, 3.04, 23.79], [-1.5, 2.67, 24.51], [-15.78, 6.04, 24.44], [-2.0, 0.11, 24.61], [-3.39, 1.3, 23.36], [-9.78, 7.76, 24.56], [-3.78, 3.23, 24.49], [-14.2, 5.49, 24.85], [-14.3, 3.74, 6.95], [-13.11, 5.48, 7.99], [-7.19, 1.08, 7.73], [-13.0, 7.81, 7.74], [-15.13, 8.63, 7.79], [-14.4, 2.65, 8.1], [-15.27, 6.3, 8.18], [-10.76, 5.42, 8.53], [-13.22, 3.13, 9.16], [-8.73, 2.62, 9.1], [-9.47, 6.11, 9.25], [-8.86, 0.14, 9.43], [-11.23, 0.94, 9.55], [-2.66, 7.7, 9.66], [-10.93, 3.39, 9.94], [-9.12, 5.21, 10.55], [-12.69, 5.25, 10.58], [-14.5, 3.4, 11.31], [-13.08, 7.77, 11.44], [-7.68, 1.0, 11.47], [-12.45, 0.08, 11.49], [-12.9, 6.2, 11.86], [-12.31, 2.57, 11.92], [-9.83, 3.19, 12.18], [-14.15, 5.59, 12.72], [-11.68, 6.22, 12.97], [-11.11, 2.63, 13.03], [-11.58, 8.69, 13.38], [-16.33, 7.8, 13.39], [-10.91, 1.05, 13.44], [-9.48, 5.37, 13.6], [-11.35, 3.58, 14.3], [-14.85, 3.58, 14.34], [-12.98, 5.37, 15.04], [-7.41, 1.05, 15.2], [-12.82, 7.8, 15.24], [-15.08, 8.69, 15.26], [-14.61, 2.63, 15.61], [-15.18, 6.22, 15.66], [-10.65, 5.59, 15.91], [-13.35, 3.2, 16.47], [-8.82, 2.58, 16.72], [-9.38, 6.17, 16.78], [-8.91, 0.1, 17.13], [-11.18, 0.99, 17.14], [-16.59, 7.74, 17.19], [-11.01, 3.42, 17.35], [-9.14, 5.21, 18.05], [-12.65, 5.21, 18.09], [-14.52, 3.42, 18.79], [-13.09, 7.74, 18.95], [-7.67, 0.99, 18.99], [-12.42, 0.1, 19.01], [-12.89, 6.17, 19.36], [-12.32, 2.58, 19.41], [-9.84, 3.2, 19.66], [-14.16, 5.56, 20.19], [-11.68, 6.2, 20.47], [-11.09, 2.6, 20.51], [-11.54, 8.68, 20.93], [-16.37, 7.88, 20.87], [-10.89, 1.03, 20.89], [-9.47, 5.36, 21.1], [-11.25, 3.55, 21.79], [-14.84, 3.55, 21.99], [-13.05, 5.32, 22.48], [-7.41, 1.0, 22.69], [-12.71, 7.92, 22.87], [-15.09, 8.72, 22.72], [-14.5, 2.61, 23.28], [-15.11, 6.44, 22.87], [-10.78, 5.54, 23.38], [-13.02, 3.09, 23.77], [-8.77, 2.42, 24.26], [-9.57, 6.21, 24.24], [-8.85, 0.05, 24.73], [-11.19, 0.85, 24.85], [-16.04, 7.62, 24.92], [-10.91, 3.25, 24.57], [-9.64, 5.31, 25.6], [-10.06, 1.1, 46.81], [-12.67, 0.72, 45.43], [-9.68, 1.64, 45.53], [-4.26, 7.25, 44.51], [-8.11, 1.93, 45.35], [-2.81, 7.2, 45.56], [-10.14, 3.16, 45.11], [-4.16, 3.93, 44.95], [-8.21, 3.41, 44.36], [-15.95, 8.26, 44.78], [-10.09, 0.95, 44.19], [-5.04, 5.86, 43.65], [-13.36, 3.07, 44.06], [-6.46, 3.83, 44.09], [-11.6, 3.55, 44.0], [-5.08, 4.33, 43.78], [-1.62, 4.07, 43.55], [-8.96, 4.41, 43.08], [-4.51, 3.77, 42.45], [-11.28, 3.37, 42.19], [-8.54, 5.12, 41.81], [-15.56, 5.0, 41.97], [-7.04, 5.41, 41.84], [-12.37, 1.15, 41.91], [-7.83, 2.05, 41.79], [-2.65, 6.4, 41.62], [-6.26, 6.9, 41.15], [-11.75, 2.34, 41.18], [-8.9, 4.32, 40.56], [-1.9, 4.04, 40.45], [-10.53, 1.78, 40.44], [-4.76, 6.3, 40.32], [-8.85, 2.5, 40.34], [-3.37, 6.91, 40.35], [-12.76, 2.96, 40.18], [-5.9, 3.05, 39.81], [-2.69, 6.54, 39.03], [-8.25, 2.07, 38.69], [-5.54, 3.7, 38.47], [-12.56, 3.63, 38.51], [-4.02, 3.94, 38.43], [-10.84, 4.22, 38.48], [-6.29, 5.03, 38.35], [-12.17, 0.64, 38.18], [-3.25, 5.41, 37.7], [-10.19, 5.37, 37.72], [-5.95, 2.89, 37.24], [-12.88, 2.64, 37.01], [-8.97, 4.78, 37.0], [-1.72, 4.9, 36.87], [-7.3, 5.5, 36.9], [-12.87, 1.12, 36.91], [-9.72, 1.56, 36.74], [-4.34, 6.05, 36.37], [-12.2, 0.75, 35.58], [-6.7, 5.07, 35.24], [-3.98, 6.7, 35.03], [-9.53, 2.24, 35.06], [-2.46, 6.95, 34.99], [-7.8, 2.83, 35.03], [-3.25, 3.64, 34.91], [-10.61, 3.64, 34.74], [-14.23, 4.02, 34.26], [-7.15, 3.97, 34.28], [-4.39, 5.89, 33.79], [-9.84, 1.25, 33.57], [-5.93, 3.39, 33.55], [-12.71, 3.51, 33.43], [-4.26, 4.11, 33.45], [-11.31, 4.12, 33.47], [-8.16, 4.57, 33.29], [-15.33, 4.66, 32.93], [-10.64, 3.75, 32.14], [-3.66, 3.68, 31.8], [-13.48, 0.91, 31.58], [-7.97, 5.24, 31.62], [-11.97, 1.16, 31.54], [-6.25, 5.83, 31.59], [-15.69, 6.64, 31.39], [-7.55, 2.29, 31.43], [-11.22, 2.64, 30.8], [-5.56, 6.96, 30.83], [-15.38, 4.48, 30.37], [-8.51, 4.24, 30.22], [-4.32, 6.33, 30.2], [-9.64, 1.96, 30.14], [-2.7, 7.12, 29.93], [-8.33, 2.73, 30.18], [-5.09, 3.16, 29.82], [-12.0, 3.36, 29.29], [-7.52, 2.42, 28.92], [-2.34, 6.59, 28.21], [-11.46, 3.65, 27.87], [-4.65, 3.81, 28.2], [-9.91, 3.79, 27.95], [-2.84, 4.04, 28.17], [-11.8, 0.11, 27.76], [-5.02, 5.47, 27.6], [-9.05, 5.26, 27.3], [-2.1, 5.23, 27.53], [-11.85, 2.65, 26.81], [-5.15, 2.7, 26.8], [-14.64, 4.87, 27.73], [-7.3, 5.0, 26.97], [-12.44, 0.23, 26.03], [-6.07, 5.79, 26.51], [-2.44, 5.31, 26.04], [-5.6, 5.47, 25.12], [-11.54, 5.49, 46.81], [-14.15, 5.12, 45.43], [-11.16, 6.04, 45.53], [-2.78, 2.85, 44.51], [-9.59, 6.33, 45.35], [-1.32, 2.81, 45.56], [-11.62, 7.55, 45.11], [-5.65, 8.33, 44.95], [-9.69, 7.81, 44.36], [-14.47, 3.86, 44.78], [-11.58, 5.35, 44.19], [-3.56, 1.47, 43.65], [-14.84, 7.46, 44.06], [-7.94, 8.23, 44.09], [-13.08, 7.95, 44.0], [-6.56, 8.73, 43.78], [-3.1, 8.46, 43.55], [-7.48, 0.01, 43.08], [-5.99, 8.17, 42.45], [-12.76, 7.77, 42.19], [-7.06, 0.72, 41.81], [-14.08, 0.6, 41.97], [-5.56, 1.01, 41.84], [-13.85, 5.55, 41.91], [-9.32, 6.45, 41.79], [-1.17, 2.0, 41.62], [-4.78, 2.5, 41.15], [-13.23, 6.74, 41.18], [-10.38, 8.72, 40.56], [-3.38, 8.43, 40.45], [-12.01, 6.17, 40.44], [-3.28, 1.9, 40.32], [-10.33, 6.9, 40.34], [-1.88, 2.51, 40.35], [-14.24, 7.35, 40.18], [-7.38, 7.44, 39.81], [-1.21, 2.14, 39.03], [-9.73, 6.46, 38.69], [-7.02, 8.1, 38.47], [-14.04, 8.03, 38.51], [-5.5, 8.34, 38.43], [-12.32, 8.62, 38.48], [-4.81, 0.63, 38.35], [-13.65, 5.04, 38.18], [-1.77, 1.02, 37.7], [-8.71, 0.97, 37.72], [-7.43, 7.28, 37.24], [-14.36, 7.04, 37.01], [-7.49, 0.38, 37.0], [-0.24, 0.51, 36.87], [-5.81, 1.11, 36.9], [-14.35, 5.51, 36.91], [-11.2, 5.96, 36.74], [-2.86, 1.65, 36.37], [-13.68, 5.14, 35.58], [-5.22, 0.67, 35.24], [-2.5, 2.31, 35.03], [-11.01, 6.63, 35.06], [-0.98, 2.55, 34.99], [-9.29, 7.22, 35.03], [-4.73, 8.03, 34.91], [-12.1, 8.04, 34.74], [-15.71, 8.42, 34.26], [-8.63, 8.37, 34.28], [-2.91, 1.49, 33.79], [-11.32, 5.65, 33.57], [-7.42, 7.79, 33.55], [-14.19, 7.91, 33.43], [-5.74, 8.51, 33.45], [-12.79, 8.52, 33.47], [-6.68, 0.17, 33.29], [-13.85, 0.26, 32.93], [-12.12, 8.15, 32.14], [-5.14, 8.07, 31.8], [-14.96, 5.31, 31.58], [-6.49, 0.84, 31.62], [-13.45, 5.55, 31.54], [-4.77, 1.43, 31.59], [-14.23, 2.24, 31.44], [-8.91, 6.78, 31.13], [-12.62, 6.97, 30.85], [-4.09, 2.58, 30.84], [-13.85, 0.08, 30.35], [-9.95, 8.61, 29.93], [-2.88, 1.97, 30.11], [-11.12, 6.34, 30.01], [-1.21, 2.73, 29.98], [-9.75, 6.99, 29.89], [-6.53, 7.48, 29.75], [-13.49, 7.52, 29.32], [-9.16, 6.7, 28.51], [-14.53, 2.21, 28.39], [-13.43, 8.21, 27.97], [-6.2, 8.34, 28.17], [-9.28, 0.39, 27.85], [-4.38, 8.64, 28.32], [-11.92, 5.04, 27.35], [-4.79, 0.55, 28.02], [-7.58, 0.72, 28.34], [-1.12, 1.14, 27.49], [-13.19, 7.31, 26.73], [-6.31, 7.33, 26.61], [-14.15, 0.82, 26.35], [-6.83, 0.79, 26.7], [-13.48, 5.48, 26.5], [-5.3, 1.15, 26.7], [-2.46, 1.43, 26.82], [-4.69, 0.69, 25.43]], "relaxed_positions_A": [[-7.29, 3.74, 6.95], [-6.09, 5.48, 7.99], [-14.21, 1.08, 7.73], [-5.99, 7.81, 7.74], [-8.11, 8.63, 7.79], [-7.39, 2.65, 8.1], [-8.26, 6.3, 8.18], [-3.75, 5.42, 8.53], [-6.21, 3.13, 9.16], [-1.72, 2.62, 9.1], [-2.46, 6.11, 9.25], [-1.85, 0.14, 9.43], [-4.22, 0.94, 9.55], [-9.67, 7.7, 9.66], [-3.92, 3.39, 9.94], [-2.1, 5.21, 10.55], [-5.68, 5.25, 10.58], [-7.49, 3.4, 11.31], [-6.06, 7.77, 11.44], [-0.67, 1.0, 11.47], [-5.44, 0.08, 11.49], [-5.89, 6.2, 11.86], [-5.29, 2.57, 11.92], [-2.82, 3.19, 12.18], [-7.14, 5.59, 12.72], [-4.66, 6.22, 12.97], [-4.1, 2.63, 13.03], [-4.57, 8.69, 13.38], [-9.31, 7.8, 13.39], [-3.9, 1.05, 13.44], [-2.47, 5.37, 13.6], [-4.34, 3.58, 14.3], [-7.84, 3.58, 14.34], [-5.97, 5.37, 15.04], [-0.39, 1.05, 15.2], [-5.81, 7.8, 15.24], [-8.07, 8.69, 15.26], [-7.6, 2.63, 15.61], [-8.17, 6.22, 15.66], [-3.64, 5.59, 15.91], [-6.34, 3.2, 16.47], [-1.8, 2.58, 16.72], [-2.37, 6.17, 16.78], [-1.9, 0.1, 17.13], [-4.17, 0.99, 17.14], [-9.58, 7.74, 17.19], [-4.0, 3.42, 17.35], [-2.13, 5.21, 18.05], [-5.64, 5.21, 18.09], [-7.51, 3.42, 18.79], [-6.07, 7.74, 18.95], [-0.66, 0.99, 18.99], [-5.41, 0.1, 19.01], [-5.88, 6.17, 19.36], [-5.31, 2.58, 19.41], [-2.83, 3.2, 19.66], [-7.15, 5.56, 20.22], [-4.68, 6.23, 20.49], [-4.09, 2.62, 20.52], [-4.63, 8.75, 20.95], [-9.29, 7.77, 20.93], [-3.96, 1.02, 20.84], [-2.49, 5.4, 21.15], [-4.28, 3.63, 21.77], [-7.91, 3.55, 21.93], [-6.05, 5.28, 22.56], [-0.38, 1.01, 22.91], [-5.74, 7.57, 22.83], [-8.1, 8.71, 22.86], [-7.55, 2.54, 23.15], [-8.28, 6.13, 23.24], [-3.07, 5.34, 23.68], [-6.15, 3.01, 23.79], [-1.52, 2.61, 24.62], [-15.8, 6.06, 24.42], [-2.02, 0.08, 24.61], [-3.39, 1.3, 23.37], [-9.76, 7.74, 24.63], [-3.81, 3.23, 24.44], [-14.21, 5.55, 24.86], [-14.3, 3.74, 6.95], [-13.11, 5.48, 7.99], [-7.19, 1.08, 7.73], [-13.0, 7.81, 7.74], [-15.13, 8.63, 7.79], [-14.4, 2.65, 8.1], [-15.27, 6.3, 8.18], [-10.76, 5.42, 8.53], [-13.22, 3.13, 9.16], [-8.73, 2.62, 9.1], [-9.47, 6.11, 9.25], [-8.86, 0.14, 9.43], [-11.23, 0.94, 9.55], [-2.66, 7.7, 9.66], [-10.93, 3.39, 9.94], [-9.12, 5.21, 10.55], [-12.69, 5.25, 10.58], [-14.5, 3.4, 11.31], [-13.08, 7.77, 11.44], [-7.68, 1.0, 11.47], [-12.45, 0.08, 11.49], [-12.9, 6.2, 11.86], [-12.31, 2.57, 11.92], [-9.83, 3.19, 12.18], [-14.15, 5.59, 12.72], [-11.68, 6.22, 12.97], [-11.11, 2.63, 13.03], [-11.58, 8.69, 13.38], [-16.33, 7.8, 13.39], [-10.91, 1.05, 13.44], [-9.48, 5.37, 13.6], [-11.35, 3.58, 14.3], [-14.85, 3.58, 14.34], [-12.98, 5.37, 15.04], [-7.41, 1.05, 15.2], [-12.82, 7.8, 15.24], [-15.08, 8.69, 15.26], [-14.61, 2.63, 15.61], [-15.18, 6.22, 15.66], [-10.65, 5.59, 15.91], [-13.35, 3.2, 16.47], [-8.82, 2.58, 16.72], [-9.38, 6.17, 16.78], [-8.91, 0.1, 17.13], [-11.18, 0.99, 17.14], [-16.59, 7.74, 17.19], [-11.01, 3.42, 17.35], [-9.14, 5.21, 18.05], [-12.65, 5.21, 18.09], [-14.52, 3.42, 18.79], [-13.09, 7.74, 18.95], [-7.67, 0.99, 18.99], [-12.42, 0.1, 19.01], [-12.89, 6.17, 19.36], [-12.32, 2.58, 19.41], [-9.84, 3.2, 19.66], [-14.16, 5.56, 20.21], [-11.69, 6.21, 20.48], [-11.09, 2.61, 20.51], [-11.55, 8.68, 20.89], [-16.39, 7.89, 20.89], [-10.89, 1.03, 20.91], [-9.48, 5.37, 21.07], [-11.26, 3.53, 21.81], [-14.89, 3.58, 22.11], [-13.06, 5.32, 22.48], [-7.42, 0.97, 22.69], [-12.74, 7.9, 22.86], [-15.1, 8.73, 22.7], [-14.52, 2.61, 23.37], [-15.14, 6.44, 22.87], [-10.81, 5.54, 23.46], [-13.04, 3.12, 23.87], [-8.77, 2.4, 24.25], [-9.55, 6.2, 24.26], [-8.84, 0.03, 24.67], [-11.18, 0.84, 24.84], [-16.08, 7.62, 24.94], [-10.89, 3.25, 24.55], [-9.51, 5.26, 25.59], [-10.07, 1.15, 46.82], [-12.68, 0.77, 45.43], [-9.69, 1.69, 45.53], [-4.27, 7.29, 44.51], [-8.12, 1.98, 45.36], [-2.82, 7.25, 45.56], [-10.15, 3.21, 45.12], [-4.18, 3.98, 44.95], [-8.22, 3.46, 44.36], [-15.96, 8.31, 44.78], [-10.11, 1.0, 44.2], [-5.05, 5.91, 43.66], [-13.37, 3.12, 44.06], [-6.47, 3.88, 44.09], [-11.61, 3.6, 44.0], [-5.09, 4.38, 43.79], [-1.63, 4.12, 43.56], [-8.97, 4.45, 43.09], [-4.53, 3.82, 42.46], [-11.29, 3.42, 42.2], [-8.55, 5.17, 41.82], [-15.57, 5.05, 41.97], [-7.05, 5.46, 41.85], [-12.39, 1.2, 41.92], [-7.85, 2.1, 41.8], [-2.66, 6.45, 41.62], [-6.27, 6.95, 41.16], [-11.76, 2.39, 41.18], [-8.91, 4.37, 40.56], [-1.91, 4.08, 40.46], [-10.54, 1.83, 40.44], [-4.77, 6.35, 40.32], [-8.86, 2.55, 40.35], [-3.38, 6.96, 40.36], [-12.77, 3.01, 40.18], [-5.91, 3.1, 39.82], [-2.7, 6.59, 39.03], [-8.27, 2.12, 38.69], [-5.55, 3.75, 38.48], [-12.57, 3.68, 38.51], [-4.03, 3.99, 38.43], [-10.85, 4.27, 38.48], [-6.3, 5.08, 38.36], [-12.18, 0.69, 38.19], [-3.26, 5.46, 37.7], [-10.2, 5.42, 37.72], [-5.96, 2.94, 37.24], [-12.89, 2.69, 37.01], [-8.98, 4.83, 37.0], [-1.74, 4.95, 36.88], [-7.31, 5.55, 36.9], [-12.88, 1.17, 36.92], [-9.73, 1.61, 36.74], [-4.35, 6.1, 36.38], [-12.21, 0.8, 35.59], [-6.71, 5.12, 35.25], [-3.99, 6.75, 35.03], [-9.54, 2.29, 35.07], [-2.48, 6.99, 34.99], [-7.82, 2.88, 35.04], [-3.26, 3.69, 34.92], [-10.63, 3.69, 34.75], [-14.24, 4.07, 34.26], [-7.16, 4.02, 34.28], [-4.41, 5.94, 33.8], [-9.86, 1.3, 33.57], [-5.95, 3.44, 33.56], [-12.72, 3.56, 33.44], [-4.27, 4.16, 33.46], [-11.33, 4.17, 33.47], [-8.17, 4.62, 33.3], [-15.34, 4.71, 32.93], [-10.65, 3.8, 32.15], [-3.67, 3.73, 31.81], [-13.5, 0.96, 31.59], [-7.98, 5.29, 31.63], [-11.98, 1.2, 31.55], [-6.26, 5.88, 31.6], [-15.72, 6.68, 31.38], [-7.56, 2.34, 31.48], [-11.23, 2.68, 30.79], [-5.55, 7.0, 30.83], [-15.37, 4.51, 30.39], [-8.51, 4.27, 30.25], [-4.3, 6.34, 30.26], [-9.64, 1.99, 30.19], [-2.73, 7.17, 29.87], [-8.33, 2.76, 30.21], [-5.06, 3.2, 29.81], [-11.99, 3.42, 29.3], [-7.51, 2.43, 28.97], [-2.24, 6.5, 28.26], [-11.4, 3.64, 27.87], [-4.6, 3.81, 28.17], [-9.87, 3.83, 28.02], [-2.77, 3.97, 28.2], [-11.81, 0.03, 27.73], [-4.91, 5.49, 27.59], [-9.01, 5.28, 27.32], [-2.04, 5.16, 27.54], [-11.73, 2.58, 26.87], [-5.12, 2.69, 26.81], [-14.58, 4.79, 27.71], [-7.23, 5.05, 27.2], [-12.43, 0.22, 25.99], [-6.03, 5.8, 26.57], [-2.43, 5.27, 26.07], [-5.69, 5.43, 25.16], [-11.55, 5.54, 46.82], [-14.16, 5.17, 45.43], [-11.17, 6.09, 45.53], [-2.79, 2.9, 44.51], [-9.6, 6.38, 45.36], [-1.34, 2.86, 45.56], [-11.64, 7.6, 45.12], [-5.66, 8.38, 44.95], [-9.7, 7.86, 44.36], [-14.48, 3.91, 44.78], [-11.59, 5.4, 44.2], [-3.57, 1.52, 43.66], [-14.85, 7.51, 44.06], [-7.95, 8.28, 44.09], [-13.1, 8.0, 44.0], [-6.57, 8.78, 43.79], [-3.12, 8.51, 43.56], [-7.49, 0.06, 43.09], [-6.01, 8.22, 42.46], [-12.77, 7.82, 42.2], [-7.07, 0.77, 41.82], [-14.09, 0.65, 41.97], [-5.57, 1.06, 41.85], [-13.87, 5.6, 41.92], [-9.33, 6.5, 41.8], [-1.18, 2.05, 41.62], [-4.79, 2.55, 41.16], [-13.24, 6.79, 41.18], [-10.4, 8.77, 40.56], [-3.39, 8.48, 40.46], [-12.02, 6.22, 40.44], [-3.29, 1.95, 40.32], [-10.35, 6.95, 40.35], [-1.9, 2.56, 40.36], [-14.25, 7.4, 40.18], [-7.39, 7.49, 39.82], [-1.22, 2.19, 39.03], [-9.75, 6.51, 38.69], [-7.03, 8.14, 38.48], [-14.06, 8.08, 38.51], [-5.51, 8.39, 38.43], [-12.34, 8.67, 38.48], [-4.82, 0.68, 38.36], [-13.66, 5.09, 38.19], [-1.78, 1.07, 37.7], [-8.72, 1.02, 37.72], [-7.44, 7.33, 37.24], [-14.37, 7.09, 37.01], [-7.5, 0.43, 37.0], [-0.26, 0.56, 36.88], [-5.83, 1.16, 36.9], [-14.36, 5.56, 36.92], [-11.21, 6.01, 36.74], [-2.87, 1.7, 36.38], [-13.69, 5.19, 35.59], [-5.23, 0.72, 35.25], [-2.51, 2.35, 35.03], [-11.02, 6.68, 35.07], [-0.99, 2.6, 34.99], [-9.3, 7.27, 35.04], [-4.75, 8.08, 34.92], [-12.11, 8.09, 34.75], [-15.73, 8.47, 34.26], [-8.64, 8.42, 34.28], [-2.93, 1.54, 33.8], [-11.34, 5.7, 33.57], [-7.43, 7.84, 33.56], [-14.2, 7.96, 33.44], [-5.75, 8.56, 33.46], [-12.81, 8.57, 33.47], [-6.69, 0.22, 33.3], [-13.86, 0.31, 32.93], [-12.13, 8.2, 32.15], [-5.15, 8.12, 31.81], [-14.98, 5.36, 31.59], [-6.5, 0.89, 31.63], [-13.46, 5.6, 31.55], [-4.78, 1.48, 31.6], [-14.26, 2.28, 31.45], [-8.9, 6.83, 31.14], [-12.63, 7.01, 30.84], [-4.08, 2.62, 30.84], [-13.85, 0.11, 30.39], [-9.98, 8.65, 29.97], [-2.86, 1.99, 30.16], [-11.11, 6.37, 30.07], [-1.21, 2.77, 29.95], [-9.76, 7.04, 29.91], [-6.47, 7.55, 29.73], [-13.5, 7.55, 29.35], [-9.2, 6.75, 28.53], [-14.46, 2.12, 28.46], [-13.42, 8.2, 27.97], [-6.13, 8.44, 28.14], [-9.32, 0.45, 27.9], [-4.18, 8.46, 28.36], [-11.87, 5.0, 27.27], [-4.84, 0.52, 28.06], [-7.59, 0.75, 28.33], [-1.0, 1.0, 27.59], [-13.09, 7.28, 26.78], [-6.26, 7.34, 26.64], [-14.12, 0.84, 26.36], [-6.85, 0.84, 26.7], [-13.45, 5.46, 26.48], [-5.31, 1.14, 26.72], [-2.43, 1.24, 27.08], [-4.65, 0.67, 25.47]], "largest_force_eV_per_A": 0.032}, "notes_on_the_results": {"warnings": ["The joined cell has rearranged, moving an atom of O in La₂SiO₅ by 2.1 Å and an atom of O in GaPO₄ by 1.5 Å, and another search could end elsewhere.", "Alone, the slab of GaPO₄ has rearranged, moving an atom of O by 2.5 Å. Its bare levels are that slab's, and the work is measured against it."]}, "run_times": ["structure search with the learned potential PET-MAD and D3 (376 atoms): 2,769 s on 16 vCPUs (AMD EPYC).", "r²SCAN+rVV10 potentials and edges of a bulk crystal in our DFT code, 2 runs (18 to 32 atoms): 11 to 19 s each on 16 vCPUs (AMD EPYC, Intel Xeon).", "HSE06 band edges of a bulk crystal in our DFT code (32 atoms): 12 s on 60 vCPUs (AMD EPYC).", "HSE06 band edges of a bulk crystal in our DFT code (18 atoms): 16 s on 16 vCPUs (AMD EPYC).", "r²SCAN+rVV10 relaxation of a slab in our DFT code, 3 runs (160 to 376 atoms): 183 to 1,934 s each on 16 vCPUs (AMD EPYC).", "r²SCAN+rVV10 single point of a slab in our DFT code (376 atoms): 908 s on 60 vCPUs (Intel Xeon).", "r²SCAN+rVV10 single point of a slab in our DFT code, 2 runs (160 to 216 atoms): 179 to 244 s each on 16 vCPUs (AMD EPYC)."]}